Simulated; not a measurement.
{"material": "P6₃/mmc AgAlO₂(11-20) on Pmc2₁ ScAlN₂(100) [wurtzite (11-20)]", "family": "junctions of semiconductors and insulators", "design": {"substrate": "ScAlN2", "film": "AgAlO2", "fit": 1}, "method": "One abrupt interface between two stoichiometric slabs in vacuum, at 0 K, with the film strained to the substrate. Indices are on the axes of each space group's standard setting. Each crystal was relaxed beforehand in r²SCAN+rVV10 in VASP. The learned potential PET-MAD ranked its faces and endings, and with D3 chose the arrangement, and but for magnetic metals and some other magnets set the film's thinning and inner displacements and each slab's far face, which DFT holds as they are. r²SCAN+rVV10 in our DFT code (PAW, 480 eV, dipole correction) relaxed up to 6 Å on each side of the interface, and the same atoms of each slab alone, for up to three pairs of endings. The values are those of the pair with the highest work of separation less the cost of its two cuts, which is the potential's less what the bare slabs gain in DFT. Band edges are those of the unstrained bulk crystals in HSE06, plus any spin–orbit shift from r²SCAN in VASP, lined up by the atoms' potentials in each slab's middle, and followed to the interface along any field there.", "check_against_measurements": {"summary": "The valence offsets were compared with published measurements on 103 pairs, whatever face was measured, and the conduction offsets on 40, many of them derived from measured gaps. They were 0.91 and 0.93 eV off (root mean square). Half of the valence offsets were within 0.38 eV, but 19 missed by over 1 eV, and the worst by 3.9 eV. Sorted afterwards, those with a face that is said to be made neutral by a partly filled plane, or with a warning of a field, did no better than predicting no change, and those with a gap of over 6 eV were about 1.2 eV off. The work and the dipole are unchecked. About a fifth of the library was added after this comparison: most of its magnets, ordered alloys and semimetals, every crystal of over 24 atoms, and those with Pr, Nd or a noble gas.", "properties": {"valence offset": {"bar": "missed, with a mean error in a change of 0.92 eV, against a bar of 0.35 and 1.76 for predicting no change", "least_change_taken_as_resolved": "0.95 eV"}, "conduction offset": {"bar": "missed, with a mean error in a change of 0.70 eV, against a bar of 0.35 and 1.42 for predicting no change", "least_change_taken_as_resolved": "0.95 eV"}}}, "warnings": ["Under this face, ScAlN₂'s ordered cell has planes with unlike shares of Sc and Al, where a random alloy's are alike. So its bare levels and the values belong to this ordering and ending, and needn't be the alloy's.", "ScAlN₂ is a small ordered cell, which stands for a crystal whose mixed atoms are usually disordered. Its gap and band edges may differ from a random one's by a few tenths of an eV.", "Nothing tests how far the two crystals would react in time, or whether this interface could be grown. Other faces, endings or oxygen contents can give very different values."], "substrate": {"formula": "ScAlN2", "space_group": "Pmc2_1", "lattice_lengths_A": [3.322, 5.916, 4.934], "face": "(100)", "cells_in_the_ending": 1, "outer_planes_before_relaxing": "Sc₂N₂, Al₂N₂ at 1.7 Å", "on_the_relaxed_bare_face": "each element's outermost atom lies at a depth of 0.0 Å for Sc, 0.1 Å for N and 1.7 Å for Al", "hse06_gap_eV": 4.21, "r2scan_rvv10_gap_without_spin_orbit_coupling_eV": 3.37, "spin_orbit_coupling_included": false, "bare_ionisation_energy_eV": 3.93, "bare_electron_affinity_eV": -0.28}, "film": {"formula": "AgAlO2", "space_group": "P6_3/mmc", "lattice_lengths_A": [2.869, 2.869, 12.224], "face": "(11-20)", "cells_in_the_ending": 1, "outer_planes_before_relaxing": "Ag₂Al₂O₄, Ag₂Al₂O₄ at 1.4 Å, Ag₂Al₂O₄ at 2.9 Å", "on_the_relaxed_bare_face": "each element's outermost atom lies at a depth of 0.0 Å for Ag, 0.1 Å for O and 0.4 Å for Al", "note": "The lattice lengths are the unstrained crystal's, and the bare levels the strained film's.", "hse06_gap_eV": 2.88, "r2scan_rvv10_gap_without_spin_orbit_coupling_eV": 1.92, "spin_orbit_coupling_included": true, "bare_ionisation_energy_eV": 6.14, "bare_electron_affinity_eV": 3.27}, "fit": "1 cell of AgAlO₂(11-20) on 2 of ScAlN₂(100), with [1-100] along [001], in 58.4 Å² and 200 atoms; the film is strained by −0.7% and −3.2% in the plane and +1.1% along its normal", "values": {"valence_offset_eV": -0.76, "conduction_offset_eV": -2.1, "work_of_separation_J_per_m2": 2.24, "shortest_distance_across_A": 1.95, "interface_dipole_eV": 1.46, "alignment": "staggered (type II), with the lower conduction edge in AgAlO₂ and the higher valence edge in ScAlN₂"}, "standard_errors": {}, "definitions": {"valence_offset_eV": "The film's valence edge less the substrate's.", "conduction_offset_eV": "The film's conduction edge less the substrate's.", "work_of_separation_J_per_m2": "The energy to part the interface into two relaxed slabs, with the film still strained.", "shortest_distance_across_A": "The shortest distance between an atom of the substrate and one of the film.", "interface_dipole_eV": "How far joining raises the film's levels against the substrate's, from where a common vacuum level puts them."}, "search": ["the learned potential PET-MAD, with D3's dispersion, relaxed 32 placings of 2 pairs of endings, and has a work of separation of 2.25 J/m² for this one", "ScAlN₂ ends, before relaxing and in one cell of its face, in Sc₂N₂, Al₂N₂ at 1.7 Å", "AgAlO₂ ends, before relaxing and in one cell of its face, in Ag₂Al₂O₄, Ag₂Al₂O₄ at 1.4 Å, Ag₂Al₂O₄ at 2.9 Å", "ScAlN₂'s indices are on its ordered cell's axes, and its (100) is the (11-20) face of its parent wurtzite"], "other_endings": ["in the same DFT with ScAlN₂ ending in Al₂N₂, Sc₂N₂ at 1.7 Å, which ranks 0.34 J/m² behind: valence offset +0.61 eV, conduction offset −0.72 eV, dipole −0.08 eV and work of separation 1.90 J/m², with a bare ionisation energy of 6.84 eV for ScAlN₂ and O–Al nearest across (its joined cell's furthest atom, of O, moved 0.78 Å)"], "bonding": "shortest distance across 1.95 Å (Al–N, the film's atom first); contacts within 1.17 times their covalent radii and 0.7 Å of both atoms' shortest: Al–N 3.4 per nm² at 1.95 Å, Ag–N 3.4 per nm² at 2.12–2.14 Å, O–Sc 10.3 per nm² at 2.15–2.74 Å", "structure": {"cell_A": [[4.934, 0.0, 0.0], [0.0, 11.831, 0.0], [0.0, 0.0, 51.2]], "symbols": "Al Al N N Sc Sc N N Al Al N N Sc Sc N N Al Al N N Sc Sc N N Al Al N N Sc Sc N N Al Al N N Sc Sc N N Al Al N N Sc Sc N N Al Al N N Sc Sc N N Al Al N N Sc Sc N N Al Al N N Sc Sc N N Al Al N N Sc Sc N N Al Al N N Sc Sc N N Al Al N N Sc Sc N N Ag Ag Al Al O O O O Ag Ag Al Al O O O O Ag Ag Al Al O O O O Ag Ag Al Al O O O O Ag Ag Al Al O O O O Ag Ag Al Al O O O O Ag Ag Al Al O O O O Ag Ag Al Al O O O O Ag Ag Al Al O O O O Ag Ag Al Al O O O O Ag Ag Al Al O O O O Ag Ag Al Al O O O O Ag Ag Al Al O O O O", "substrate_atoms": 96, "positions_from_the_learned_potential_A": [[2.63, 3.69, 7.06], [0.17, 2.23, 7.06], [4.38, 3.84, 6.75], [1.92, 2.08, 6.75], [4.92, 4.91, 8.37], [2.46, 1.0, 8.37], [2.13, 4.82, 8.46], [4.6, 1.1, 8.46], [2.55, 3.89, 10.11], [0.09, 2.03, 10.11], [4.44, 3.8, 10.06], [1.97, 2.11, 10.06], [4.93, 4.88, 11.74], [2.46, 1.04, 11.74], [2.16, 4.83, 11.74], [4.63, 1.09, 11.74], [2.56, 3.9, 13.4], [0.09, 2.01, 13.4], [4.44, 3.78, 13.4], [1.97, 2.13, 13.4], [4.93, 4.88, 15.06], [2.46, 1.04, 15.06], [2.16, 4.83, 15.06], [4.63, 1.09, 15.06], [2.56, 3.9, 16.72], [0.09, 2.01, 16.72], [4.44, 3.78, 16.72], [1.97, 2.13, 16.72], [4.93, 4.88, 18.38], [2.46, 1.04, 18.38], [2.16, 4.83, 18.38], [4.63, 1.09, 18.38], [2.56, 3.9, 20.04], [0.09, 2.01, 20.04], [4.44, 3.78, 20.04], [1.97, 2.13, 20.04], [0.01, 4.94, 21.65], [2.45, 1.07, 21.75], [2.16, 4.89, 21.6], [4.63, 1.12, 21.73], [2.58, 3.98, 23.22], [0.11, 2.11, 23.37], [4.46, 3.89, 23.34], [2.0, 2.22, 23.4], [0.04, 5.04, 24.94], [2.4, 1.19, 25.18], [2.12, 5.15, 24.58], [4.62, 1.25, 25.02], [2.63, 9.6, 7.06], [0.17, 8.14, 7.06], [4.38, 9.75, 6.75], [1.92, 8.0, 6.75], [4.92, 10.83, 8.37], [2.46, 6.92, 8.37], [2.13, 10.73, 8.46], [4.6, 7.02, 8.46], [2.55, 9.81, 10.11], [0.09, 7.94, 10.11], [4.44, 9.72, 10.06], [1.97, 8.03, 10.06], [4.93, 10.79, 11.74], [2.46, 6.95, 11.74], [2.16, 10.75, 11.74], [4.63, 7.0, 11.74], [2.56, 9.82, 13.4], [0.09, 7.93, 13.4], [4.44, 9.7, 13.4], [1.97, 8.05, 13.4], [4.93, 10.79, 15.06], [2.46, 6.95, 15.06], [2.16, 10.75, 15.06], [4.63, 7.0, 15.06], [2.56, 9.82, 16.72], [0.09, 7.93, 16.72], [4.44, 9.7, 16.72], [1.97, 8.05, 16.72], [4.93, 10.79, 18.38], [2.46, 6.95, 18.38], [2.16, 10.75, 18.38], [4.63, 7.0, 18.38], [2.56, 9.82, 20.04], [0.09, 7.93, 20.04], [4.44, 9.7, 20.04], [1.97, 8.05, 20.04], [4.91, 10.83, 21.69], [2.44, 7.01, 21.78], [2.13, 10.78, 21.62], [4.61, 7.06, 21.75], [2.47, 9.91, 23.28], [0.04, 8.02, 23.42], [4.35, 9.8, 23.41], [1.92, 8.14, 23.46], [4.8, 10.99, 24.99], [2.36, 7.09, 25.21], [1.91, 11.08, 24.64], [4.58, 7.07, 25.04], [3.29, 10.14, 44.45], [1.36, 4.22, 44.44], [4.79, 1.26, 44.04], [4.79, 7.18, 44.04], [3.33, 0.37, 44.35], [1.32, 2.15, 44.36], [1.32, 6.29, 44.35], [3.33, 8.07, 44.36], [0.75, 10.14, 42.9], [3.91, 4.23, 42.9], [2.33, 1.27, 42.96], [2.32, 7.18, 42.96], [0.73, 0.32, 42.79], [3.92, 2.21, 42.79], [3.91, 6.24, 42.78], [0.73, 8.13, 42.79], [3.18, 10.14, 41.43], [1.47, 4.23, 41.43], [4.79, 1.27, 41.33], [4.79, 7.18, 41.33], [3.16, 0.35, 41.4], [1.49, 2.19, 41.41], [1.49, 6.27, 41.4], [3.16, 8.1, 41.41], [0.7, 10.14, 39.96], [3.96, 4.23, 39.95], [2.32, 1.27, 39.96], [2.32, 7.19, 39.96], [0.68, 0.35, 39.93], [3.97, 2.19, 39.93], [3.96, 6.26, 39.93], [0.68, 8.11, 39.93], [3.15, 10.14, 38.49], [1.5, 4.23, 38.49], [4.79, 1.27, 38.49], [4.79, 7.19, 38.5], [3.15, 0.35, 38.49], [1.5, 2.19, 38.49], [1.5, 6.27, 38.5], [3.15, 8.11, 38.49], [0.68, 10.14, 37.04], [3.97, 4.23, 37.04], [2.33, 1.27, 37.04], [2.32, 7.19, 37.04], [0.68, 0.35, 37.04], [3.97, 2.19, 37.04], [3.97, 6.27, 37.04], [0.68, 8.11, 37.04], [3.15, 10.14, 35.59], [1.5, 4.23, 35.59], [4.79, 1.27, 35.59], [4.79, 7.19, 35.59], [3.15, 0.35, 35.59], [1.5, 2.19, 35.59], [1.5, 6.27, 35.59], [3.15, 8.11, 35.59], [0.68, 10.14, 34.14], [3.97, 4.23, 34.14], [2.33, 1.27, 34.14], [2.32, 7.19, 34.14], [0.68, 0.35, 34.14], [3.97, 2.19, 34.14], [3.97, 6.27, 34.14], [0.68, 8.11, 34.14], [3.15, 10.14, 32.69], [1.5, 4.23, 32.69], [4.79, 1.27, 32.69], [4.79, 7.19, 32.69], [3.15, 0.35, 32.69], [1.5, 2.19, 32.69], [1.5, 6.27, 32.69], [3.15, 8.11, 32.69], [0.65, 10.14, 31.25], [4.0, 4.22, 31.25], [2.35, 1.27, 31.24], [2.29, 7.19, 31.25], [0.71, 0.35, 31.24], [4.0, 2.19, 31.23], [3.94, 6.25, 31.25], [0.65, 8.1, 31.24], [3.08, 10.13, 29.75], [1.6, 4.21, 29.75], [4.85, 1.26, 29.81], [4.73, 7.18, 29.82], [3.21, 0.34, 29.8], [1.56, 2.17, 29.77], [1.43, 6.25, 29.81], [3.09, 8.08, 29.8], [0.53, 10.16, 28.34], [4.15, 4.24, 28.35], [2.41, 1.18, 28.31], [2.22, 7.14, 28.34], [0.75, 0.33, 28.34], [4.02, 2.22, 28.32], [3.88, 6.23, 28.34], [0.6, 8.14, 28.37], [2.42, 9.93, 26.31], [2.24, 4.08, 26.43], [4.84, 1.32, 26.95], [4.71, 7.24, 26.97], [3.36, 0.21, 27.01], [1.57, 2.1, 26.92], [1.31, 6.24, 26.98], [3.09, 8.1, 27.02]], "relaxed_positions_A": [[2.63, 3.69, 7.06], [0.17, 2.23, 7.06], [4.38, 3.84, 6.75], [1.92, 2.08, 6.75], [4.92, 4.91, 8.37], [2.46, 1.0, 8.37], [2.13, 4.82, 8.46], [4.6, 1.1, 8.46], [2.55, 3.89, 10.11], [0.09, 2.03, 10.11], [4.44, 3.8, 10.06], [1.97, 2.11, 10.06], [4.93, 4.88, 11.74], [2.46, 1.04, 11.74], [2.16, 4.83, 11.74], [4.63, 1.09, 11.74], [2.56, 3.9, 13.4], [0.09, 2.01, 13.4], [4.44, 3.78, 13.4], [1.97, 2.13, 13.4], [4.93, 4.88, 15.06], [2.46, 1.04, 15.06], [2.16, 4.83, 15.06], [4.63, 1.09, 15.06], [2.56, 3.9, 16.72], [0.09, 2.01, 16.72], [4.44, 3.78, 16.72], [1.97, 2.13, 16.72], [4.93, 4.88, 18.38], [2.46, 1.04, 18.38], [2.16, 4.83, 18.38], [4.63, 1.09, 18.38], [2.56, 3.9, 20.04], [0.09, 2.01, 20.04], [4.44, 3.78, 20.04], [1.97, 2.13, 20.04], [0.01, 4.94, 21.66], [2.45, 1.08, 21.76], [2.15, 4.89, 21.59], [4.63, 1.12, 21.74], [2.58, 3.99, 23.22], [0.11, 2.12, 23.37], [4.46, 3.9, 23.36], [2.0, 2.23, 23.41], [0.05, 5.05, 24.96], [2.38, 1.19, 25.19], [2.11, 5.17, 24.57], [4.62, 1.24, 25.02], [2.63, 9.6, 7.06], [0.17, 8.14, 7.06], [4.38, 9.75, 6.75], [1.92, 8.0, 6.75], [4.92, 10.83, 8.37], [2.46, 6.92, 8.37], [2.13, 10.73, 8.46], [4.6, 7.02, 8.46], [2.55, 9.81, 10.11], [0.09, 7.94, 10.11], [4.44, 9.72, 10.06], [1.97, 8.03, 10.06], [4.93, 10.79, 11.74], [2.46, 6.95, 11.74], [2.16, 10.75, 11.74], [4.63, 7.0, 11.74], [2.56, 9.82, 13.4], [0.09, 7.93, 13.4], [4.44, 9.7, 13.4], [1.97, 8.05, 13.4], [4.93, 10.79, 15.06], [2.46, 6.95, 15.06], [2.16, 10.75, 15.06], [4.63, 7.0, 15.06], [2.56, 9.82, 16.72], [0.09, 7.93, 16.72], [4.44, 9.7, 16.72], [1.97, 8.05, 16.72], [4.93, 10.79, 18.38], [2.46, 6.95, 18.38], [2.16, 10.75, 18.38], [4.63, 7.0, 18.38], [2.56, 9.82, 20.04], [0.09, 7.93, 20.04], [4.44, 9.7, 20.04], [1.97, 8.05, 20.04], [4.91, 10.84, 21.68], [2.43, 7.0, 21.78], [2.13, 10.79, 21.62], [4.61, 7.06, 21.75], [2.48, 9.92, 23.27], [0.04, 8.02, 23.4], [4.35, 9.81, 23.4], [1.91, 8.15, 23.44], [4.81, 10.97, 24.99], [2.35, 7.11, 25.21], [1.91, 11.08, 24.63], [4.58, 7.09, 25.04], [3.28, 10.14, 44.46], [1.35, 4.23, 44.46], [4.78, 1.27, 44.05], [4.77, 7.19, 44.05], [3.31, 0.38, 44.37], [1.31, 2.16, 44.37], [1.3, 6.29, 44.36], [3.31, 8.07, 44.37], [0.73, 10.15, 42.91], [3.89, 4.23, 42.91], [2.31, 1.27, 42.97], [2.31, 7.19, 42.98], [0.72, 0.33, 42.8], [3.9, 2.22, 42.8], [3.9, 6.24, 42.8], [0.72, 8.13, 42.8], [3.16, 10.15, 41.44], [1.46, 4.23, 41.44], [4.77, 1.27, 41.34], [4.77, 7.19, 41.35], [3.14, 0.36, 41.42], [1.47, 2.19, 41.42], [1.47, 6.27, 41.42], [3.14, 8.11, 41.42], [0.68, 10.15, 39.97], [3.94, 4.23, 39.97], [2.31, 1.27, 39.98], [2.31, 7.19, 39.98], [0.67, 0.35, 39.94], [3.95, 2.2, 39.94], [3.95, 6.27, 39.94], [0.67, 8.11, 39.94], [3.13, 10.15, 38.51], [1.48, 4.23, 38.51], [4.78, 1.27, 38.51], [4.77, 7.19, 38.51], [3.13, 0.35, 38.51], [1.49, 2.19, 38.51], [1.48, 6.27, 38.51], [3.13, 8.11, 38.51], [0.67, 10.15, 37.06], [3.95, 4.23, 37.06], [2.31, 1.27, 37.06], [2.31, 7.19, 37.06], [0.66, 0.35, 37.06], [3.95, 2.19, 37.06], [3.95, 6.27, 37.06], [0.66, 8.11, 37.06], [3.13, 10.15, 35.61], [1.48, 4.23, 35.6], [4.78, 1.27, 35.61], [4.77, 7.19, 35.61], [3.13, 0.35, 35.61], [1.49, 2.19, 35.61], [1.48, 6.27, 35.61], [3.13, 8.11, 35.61], [0.67, 10.15, 34.15], [3.95, 4.23, 34.15], [2.31, 1.27, 34.16], [2.31, 7.19, 34.16], [0.66, 0.35, 34.16], [3.95, 2.19, 34.16], [3.95, 6.27, 34.16], [0.66, 8.11, 34.16], [3.13, 10.15, 32.7], [1.48, 4.23, 32.7], [4.78, 1.27, 32.7], [4.77, 7.19, 32.71], [3.13, 0.35, 32.7], [1.49, 2.19, 32.7], [1.48, 6.27, 32.71], [3.13, 8.11, 32.7], [0.64, 10.15, 31.24], [3.98, 4.23, 31.25], [2.33, 1.27, 31.25], [2.28, 7.19, 31.26], [0.69, 0.35, 31.26], [3.98, 2.19, 31.25], [3.92, 6.26, 31.26], [0.63, 8.11, 31.26], [3.06, 10.13, 29.74], [1.57, 4.22, 29.75], [4.83, 1.27, 29.81], [4.72, 7.19, 29.83], [3.19, 0.35, 29.82], [1.54, 2.18, 29.79], [1.42, 6.26, 29.82], [3.08, 8.09, 29.81], [0.51, 10.16, 28.32], [4.12, 4.25, 28.34], [2.39, 1.2, 28.33], [2.21, 7.14, 28.35], [0.73, 0.33, 28.35], [4.01, 2.23, 28.35], [3.88, 6.24, 28.35], [0.59, 8.15, 28.38], [2.41, 9.95, 26.35], [2.3, 4.06, 26.39], [4.81, 1.33, 26.96], [4.71, 7.25, 26.98], [3.34, 0.24, 27.02], [1.54, 2.12, 26.93], [1.29, 6.24, 26.98], [3.09, 8.11, 27.03]], "largest_force_eV_per_A": 0.031}, "run_times": ["structure search with the learned potential PET-MAD and D3 (200 atoms): 405 s on 16 vCPUs (AMD EPYC).", "r²SCAN+rVV10 potentials and edges of a bulk crystal in our DFT code, 2 runs (8 atoms): 3 to 4 s each on 16 vCPUs (AMD EPYC).", "HSE06 band edges of a bulk crystal in our DFT code, 2 runs (8 atoms): 5 to 8 s each on 16 vCPUs (AMD EPYC).", "r²SCAN+rVV10 relaxation of a slab in our DFT code, 5 runs (96 to 200 atoms): 91 to 1,711 s each on 16 vCPUs (AMD EPYC, Intel Xeon).", "r²SCAN+rVV10 single point of a slab in our DFT code, 5 runs (96 to 200 atoms): 30 to 284 s each on 16 vCPUs (Intel Xeon)."]}